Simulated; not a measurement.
{"film": "amorphous Ga–Zn oxide (Ga:Zn = 1:5)", "defect": "an added O₂ molecule", "series": "O₂ molecules in amorphous Ga–Zn oxide (Ga:Zn = 1:5), from site to site", "method": "Plane-wave PAW DFT in our DFT code, at the one k-point (¼, ¼, ¼) and at the film's own fixed lattice. r²SCAN found the structures, with the middle of a smooth cutoff at 330 eV in the searches and then at 540 eV. HSE06, DD-PBE0 and HISS are single points at those structures, at 510 eV. DD-PBE0 has 1/ε∞ = 0.288 of exact exchange, by the film's calculated ε∞, and HISS is a double range-separated hybrid. An even number of electrons was relaxed without spin, and then tested for a lower magnetic state in r²SCAN, but not in the hybrids. \"HSE06, relaxed\" is no single point, but has each structure converged again in HSE06. At each charge DFT relaxed starting structures about the site. Where a first round of those gave a form of the wanted sort, with an even number of electrons, a learned potential proposed more. The lowest form of that sort was taken, which needn't be the lowest in the cell. Where hops were searched, it then settled, step by step, into any lower minimum that it reaches with its charge kept, either over less than 0.2 eV or, if that minimum is no hop away, by a way no higher than its lowest hop. The film wasn't annealed about it. The two added O stay bonded: as a molecule at 0, a superoxide at −1 and a peroxide at −2. Unlike other even forms, the molecule was relaxed with spin, as a triplet, and has to keep at least 1.4 of its spin of 2 on its own atoms. Two separate added O may lie lower, and so may the charge −4, as two oxide ions. The first starts lay within about 3.5 Å of the chosen O, and were followed wherever they relaxed to. No dispersion correction was added, which would lower a molecule's energy in the film. Its turning and rattling are treated as harmonic vibrations, which is crude in a wide void. A hop moves the defect by over 1.5 Å, or changes which anions are bonded to each other. It keeps its charge all the way, and in r²SCAN has a barrier back of at least 0.15 eV. Ways on which the charge leaves for a band weren't aimed at, and don't count. A hop may only cross the void that it's in, and leaving that can take several times as much, so the lowest doesn't show how mobile it is. It starts beside its cell's widest void, so the barriers to leaving that are probably higher than those between narrower places. Only the triplet's moves to other voids were aimed at, and at most sites only to those in which the molecule has at least 1.6 of its spin. That shuts out narrow voids, and any where it shares its spin with the film's O. A way counts if it keeps 1.4 at every minimum, though it may have less at a saddle. Splitting, or bonding to the film's O as a singlet, may be easier. A hop's barrier is r²SCAN's highest saddle over the start, with no zero-point energy or correction for images. Where it has several, those within 0.1 eV of that one were tested too, and some lower ones, as where its prefactor is large. Its rate adds the waiting time over any of them that lengthens the wait by a quarter or more in some method. An untested one may still be the slowest. A rate is along that one way, and counts no time in any minimum but the start. A hop's end may fall further. A single hop may be undone, so these aren't the activation energies of diffusion. Climbing-image nudged elastic bands (NEBs) ran towards the likeliest neighbouring minima. A saddle was sought at each hump, and any that converged was relaxed down both sides, until saddles, or NEBs with no hump, joined the two ends, or a few rounds had run. The lowest hops found are given, with each sort of end in turn. Rates are from harmonic transition-state theory with quantum modes and no thermal expansion, times Skodje and Truhlar's tunnelling factor for a parabolic barrier. A prefactor is one saddle's rate divided by exp(−barrier/kT), so it includes the zero-point energy, which the barrier leaves out. Every method's rate has r²SCAN's prefactor, in which any other mode within 15 cm⁻¹ of zero counts as 15. The modes are the whole cell's, at the lower cutoff. Structures and charges are r²SCAN's. A way that was still unjoined after a few rounds of NEBs was dropped, unless those put it under every joined hop, in which case more were run. In, Ga and Zn count as bonded to O, F or N within 2.65, 2.35 and 2.5 Å, and to Cl within 0.35 more. Two anions are bonded within 2.1 Å, or 2.3 with Cl. A metal's count of O leaves out an added O₂. Its bond to O is broken or made if it passes that length by 0.15 Å on both sides.", "film's_making": "The film is modelled by 7 cubic, periodic and stoichiometric cells of 150 atoms, with no surface and no hydrogen of their own. A learned potential cooled each from a melt, at 30 K/ps from 1,900 to 700 K, at no pressure. Most compositions were cooled more slowly, but those like this one then tend to crystallise. 1 more of this film's cells was dropped for beginning to crystallise. r²SCAN relaxed the cells to zero pressure, though a cube keeps a shear stress of about 1 GPa, and aged them: it put a vacancy (neutral, and +2) or a proton at each O, or a hydride beside each metal atom, relaxed, undid that and relaxed again, and kept any form that was over 0.04 eV lower with no O–O or metal–metal bond. A wider search can still find lower ones. A sputtered or ALD film isn't made so, and its structure may differ.", "known_errors": "At 14 sites of seven such defects in two compositions, r²SCAN's search was repeated with about twice the starts and paths. Two, of F and Cl in an O's place, found lower starts and hadn't ended. Of the others' 14 lowest barriers, eight stayed within 0.05 eV, and six fell, by 3 to 23%, so a lower hop is often missed. Converged again in cells four times as large, in r²SCAN at the lower cutoff, 13 barriers moved by 0.06 eV (root mean square; 4% of their mean), and one of them by about 20%. Another, which moves 26 atoms, didn't converge there. At the same structures, 94 r²SCAN barriers, none of them O₂'s, differed in VASP by 0.05 eV (root mean square; 4% of their mean), and the oxide ion's by 9%. Against the RPA at the same structures, 131 barriers of F, Cl, N₂ and the oxide ion differed by 8% in r²SCAN, 4% in HSE06, 5% in DD-PBE0 and 14% in HISS (root mean squares, over their mean of 1.3 eV). These defects' prefactors weren't tested, and nor was the harmonic approximation.", "lab_check": "We know of no measured barrier or rate that is surely this defect's, so these values are unchecked.", "cell": {"atoms": "Ga12 Zn60 O78", "side_Å": 12.24, "film's_density_g/cm³": 5.27}, "site": "cell 6, site 84, an O that was chosen beside its cell's widest void", "charges": [{"charge": "0", "start": {"it_is": "a triplet O₂ molecule", "bonds": ["O–O at 1.228 Å"], "its_anions": [{"atom": "O", "its_metals_(and_how_many_O_each_has)": "Zn at 2.44 Å (4 O)", "Bader_charge_e": -0.11, "spin": 0.86}, {"atom": "O", "its_metals_(and_how_many_O_each_has)": "Zn at 2.40 Å (4 O)", "Bader_charge_e": -0.13, "spin": 0.83}]}, "other_charges'_lowest_forms,_with_electrons_at_the_conduction_edge": {"−1": {"away_Å": 0.6, "over_this_start,_with_that_move_but_no_barrier_eV": {"r²SCAN": -0.68, "HSE06": -1.05, "DD-PBE0": -1.52, "HISS": -1.55}}, "−2": {"away_Å": 0.9, "over_this_start,_with_that_move_but_no_barrier_eV": {"r²SCAN": -1.31, "HSE06": -1.99, "DD-PBE0": -2.9, "HISS": -2.85, "HSE06, relaxed": -1.99}}}, "search": "12 relaxations at neighbouring places, 8 NEBs and 6 saddles, some of which may be the same", "hops": [{"hop": "O₂ moves to another place", "its_move_Å": 3.99, "saddles_on_the_way": 2, "film's_change": {"furthest_move": "O by 4.41 Å", "move_over_0.5_Å": "11 O and 3 Zn", "bonds_broken": "6 Zn–O", "bonds_made": "6 Zn–O"}, "saddle": {"its_unstable_mode_moves_most": "O", "bonds": ["O–O at 1.226 Å"], "its_anions": [{"atom": "O", "its_metals_(and_how_many_O_each_has)": "Zn at 2.45 Å (4 O)", "Bader_charge_e": -0.09, "spin": 0.88}, {"atom": "O", "its_metals_(and_how_many_O_each_has)": "Zn at 2.50 Å (4 O)", "Bader_charge_e": -0.08, "spin": 0.89}], "moving_O's_metals": "Zn at 2.45 Å (4 O)", "atoms_within_3.5_Å_of_the_moving_O_xyz": "O 0.00 0.00 0.00; O 0.55 0.48 0.99; Zn -1.92 -0.85 1.27; Zn 1.58 -1.79 0.75; O 0.34 2.30 -0.95; O -0.28 -1.78 1.89; O 2.63 -0.37 -0.27; Zn -0.99 2.43 0.63; O -2.42 1.02 0.64; Zn 2.06 1.22 -1.41; O -1.94 -2.15 -0.24; O 0.61 -2.80 -0.56; Zn -0.43 1.56 -2.59; O -2.02 0.44 -2.53; Zn -0.86 -2.74 -1.89; O 0.05 2.62 2.28", "imaginary_wavenumber_cm⁻¹": 82}, "end": {"it_is": "a triplet O₂ molecule", "bonds": ["O–O at 1.217 Å"], "its_anions": [{"atom": "O", "its_metals_(and_how_many_O_each_has)": "none", "Bader_charge_e": -0.12, "spin": 0.84}, {"atom": "O", "its_metals_(and_how_many_O_each_has)": "none", "Bader_charge_e": -0.07, "spin": 0.92}]}, "end_over_the_start_eV": {"r²SCAN": 0.64, "HSE06": 0.61, "DD-PBE0": 0.62, "HISS": 0.63, "HSE06, relaxed": 0.63}, "barrier_eV": {"r²SCAN": 1.06, "HSE06": 1.03, "DD-PBE0": 1.03, "HISS": 1.03, "HSE06, relaxed": 1.06}, "barrier's_range_across_methods": {"eV": 0.03, "percent_of_their_mean": 3}, "zero-point_change_eV": -0.02, "rates": {"100 °C": {"prefactor_THz": 13.0, "log10_of_the_rate_per_second": {"r²SCAN": -1.2, "HSE06": -0.9, "DD-PBE0": -0.8, "HISS": -0.9, "HSE06, relaxed": -1.3}, "range_in_decades": 0.4}, "250 °C": {"prefactor_THz": 13.0, "log10_of_the_rate_per_second": {"r²SCAN": 2.9, "HSE06": 3.1, "DD-PBE0": 3.2, "HISS": 3.1, "HSE06, relaxed": 2.9}, "range_in_decades": 0.3}, "400 °C": {"prefactor_THz": 13.0, "log10_of_the_rate_per_second": {"r²SCAN": 5.2, "HSE06": 5.4, "DD-PBE0": 5.4, "HISS": 5.4, "HSE06, relaxed": 5.1}, "range_in_decades": 0.2}}, "notes": ["Much of the cell rearranges on the way, so its barrier and prefactor may depend strongly on the cell's size."]}], "notes": ["In r²SCAN, HSE06, DD-PBE0, HISS and relaxed HSE06, another charge's lowest form lies under the top of every hop that was found, so it may sooner change its charge in a film that has free electrons. Doing so in place may take more."]}], "note_on_the_runs": "A run of rough relaxations has up to four, with the time of all and the steps of the longest.", "run_times": ["rough r²SCAN relaxations of a search, in our DFT code, 3 runs (152 atoms): 697 to 1,025 s each on 8 vCPUs (AMD EPYC).", "rough r²SCAN bands, with their saddles and descents, in our DFT code, 8 runs (152 atoms): 273 to 6,617 s each on 8 vCPUs (AMD EPYC, AMD EPYC 9755, Intel Xeon).", "r²SCAN saddle search and single point, in our DFT code (152 atoms): 1,775 s on 16 vCPUs (Intel Xeon).", "single points in HSE06, DD-PBE0, HISS, with the search for lower states, in our DFT code, 2 runs (152 atoms): 251 to 298 s each on one H100.", "HSE06 saddle search and single point, in our DFT code (152 atoms): 93 s on one H100.", "r²SCAN relaxation and single point, in our DFT code (152 atoms): 900 s on 16 vCPUs (Intel Xeon).", "HSE06 relaxation and single point, in our DFT code (152 atoms): 80 s on one H100.", "the whole cell's rough r²SCAN force constants, by finite differences, in our DFT code, 2 runs (152 atoms): 250 to 285 s each on one H100."]}